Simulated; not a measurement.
{"step": "CH3CHCHC* → CH3CCHC* + H*", "face": "Ru(10-11)", "method": "r²SCAN+rVV10 single points in two plane-wave PAW programs, our DFT code and VASP 6.6.1 (at 600 eV, mostly on its GW or hard potentials, with real-space projectors and from a rough start in RPBE), on a saddle and the minima on its two sides, as rev-vdW-DF2 made them from a learned potential's path. They share the slab of 56 atoms, the k-mesh and the smearing. Both values are without spin, so that they can be compared. rev-vdW-DF2 found no moment at the saddle, though r²SCAN may have a lower, magnetic state. The minima needn't be the lowest states of the reactants and products, and a star marks what is adsorbed. This tests the programs, and says nothing of the functional's own error.", "bonded": {"before": "C to 4 Ru; C to 1 Ru (×2)", "top": "C to 4 Ru; C to 1 Ru; C to 2 Ru; H to 1 Ru", "after": "C to 4 Ru; C to 1 Ru; C to 2 Ru; H to 2 Ru"}, "top_above_the_minimum_before_it_eV": {"our DFT code": 0.297, "VASP": 0.293, "difference": "0.004 eV, 1.4% of their mean size"}, "top_above_the_minimum_after_it_eV": {"our DFT code": 0.639, "VASP": 0.64, "difference": "0.001 eV, 0.2% of their mean size"}, "run_times": ["r²SCAN+rVV10 single point on a slab in our DFT code, with a search for lower electronic states, 3 runs (65 atoms): 163 to 429 s each on 16 vCPUs (Intel Xeon)."]}